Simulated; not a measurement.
{"formula": "FrAgPuSe3", "space_group": "Cmcm", "property": "effective masses", "method": {"name": "r²SCAN+rVV10 without spin–orbit coupling or phonons, as the bare bands' conductivity masses, averaged over each edge's carriers at 300 K", "program": "The DFT code and BoltzTraP2 26.3.1", "known_error": "We have no test on magnets or on bands as narrow as its electrons', whose masses depend strongly on the functional, and whose real carriers often hop as small polarons."}, "notes": ["A carrier's mass is the harmonic mean over directions.", "The distance to the next band is the least at one k-point, among the states within 0.1 eV of the edge.", "The moments are held in their order, which a real crystal may have lost at 300 K. Another order, even of nearly the same energy, can halve or double a heavy mass.", "Values are capped at 50 mₑ. A heavier mass is only rough, and the interpolation's noise can make it far too light.", "In reality an actinide's 5f bands are much changed by spin–orbit coupling and by correlation, which are left out, so the figures for any edge that is made of them are only a rough guide.", "The remaining notes are on the crystal's structure and ground state.", "Nearly all the compounds of Fr from which the hull is built are copies of like elements' compounds, so a missing competing phase is likelier than usual.", "A partly filled 5f shell has several states in r²SCAN, and a calculation can end in one that is up to 0.1 eV per atom above the lowest, with another gap and another ranking of the magnetic orders.", "r²SCAN puts the filled 5f levels of plutonium too high and the empty ones too low, so the real gap may be much wider than r²SCAN's.", "r²SCAN+rVV10 can choose the wrong magnetic order, or give one to a crystal that really has none."], "caution": "Some of these results are doubtful; see the notes after them.", "structure": {"cell": {"a": 4.266, "b": 15.86, "c": 10.865}, "sites": [["Fr", "4c", 0, 0.2548, 0.25], ["Ag", "4c", 0, 0.5422, 0.25], ["Pu", "4a", 0, 0, 0], ["Se", "4c", 0, 0.943, 0.25], ["Se", "8f", 0, 0.3831, 0.5383]], "relaxed_in": "r²SCAN+rVV10", "starting_structure": "a guess, made by putting other elements into another crystal's structure, with its cell estimated from like compounds, by learned potentials and a fit to DFT's volumes"}, "values": {"electron_mass_mₑ": 9.0, "electron_masses_by_direction_mₑ": {"along a": 3.7, "along c": 15, "along b": "over 50"}, "electron_density_of_states_mass_mₑ": 7.2, "effective_density_of_conduction_states_at_300_K_per_cm3": 4.9e+20, "distance_to_the_next_conduction_band_of_its_spin_eV": 0.0, "hole_mass_mₑ": 1.9, "hole_masses_by_direction_mₑ": {"along c": 0.74, "along a": 4.1, "along b": "over 50"}, "hole_density_of_states_mass_mₑ": 2.9, "effective_density_of_valence_states_at_300_K_per_cm3": 1.3e+20, "distance_to_the_next_valence_band_of_its_spin_eV": 0.18}, "ground_state": {"method": "r²SCAN+rVV10", "program": "dft", "energy_above_hull_meV_per_atom": 0, "magnetic_order": "antiferromagnetic", "kind_of_order_is_decided_in_this_method": false}, "notes_on_the_results": {"notes": ["Electrons: 3.74 mₑ along a, 15.4 along c and over 4100 along b, with a harmonic mean of 9.01. Their density-of-states mass, with all bands and valleys, is 7.20 mₑ. At the edge's own wavevector, the next band of its spin lies 0.05 eV higher. Among the states within 0.1 eV of the edge, that vertical distance falls to zero.", "Holes: 0.74 mₑ along c, 4.13 along a and 13000 along b, with a harmonic mean of 1.87. Their density-of-states mass, with all bands and valleys, is 2.94 mₑ. At the edge's own wavevector, the next band of its spin lies 0.28 eV lower. Among the states within 0.1 eV of the edge, that vertical distance falls to about 0.18 eV.", "The gap of these bands, 0.25 eV, is well under HSE06's, 0.96, so their edges may be other states than the real ones, or have other shapes.", "The magnetic cell is twice as large as the crystal's primitive cell. That folds the bands, so the next band can be the same one, brought from another wavevector.", "The remaining notes are on the crystal's structure and ground state.", "The ground state's moments on plutonium are the spins alone, without the orbital moments that spin–orbit coupling brings. The real moments on plutonium, and their order, may be quite different, or they may vanish.", "The magnetic order is undecided, since the lowest states are too close to rank with confidence.", "The ground state's band edges weren't searched for again with spin–orbit coupling, so its gap with that may be too wide."]}, "run_times": {"this_property": ["r²SCAN+rVV10 single point with band energies, 8 runs (24 atoms, 60 k-points, spin-polarised): from 95 s (bands at 2 k-points) to 14 min (bands at 250 k-points) on 16 vCPUs, summing to 47 min.", "BoltzTraP2, band interpolation and Boltzmann transport (24 atoms, 28 bands, 370 irreducible k-points): 5 s on 4 vCPUs (Intel Xeon).", "Together these used 12 vCPU-hours."]}}